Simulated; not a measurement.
{"reaction": "MoHF5 + BH3 → MoH2F4 + BH2F", "what": "Exchange of ligands in the gas: F on Mo changes places with H on the B of BH3.", "about": "One reaction of two uncharged molecules in the gas. The first is a precursor for atomic layer or chemical vapour deposition, a fragment of one or the product of its earlier exchanges, and the other a co-reactant, etchant, by-product or radical that it may meet. Such reactions run where doses overlap, and are only analogues of those on a surface. The reaction was listed by rule, so the same pair may react faster in another way, and its molecules may never have been made. Each is taken as a monomer, though some, such as BH3 and many of Al's, dimerise. Formulas show which atoms are joined, and no multiple bonds.", "method": {"program": "PySCF 2.15.1, in Gaussian basis sets with density fitting. Elements beyond Kr have scalar-relativistic core potentials, and lighter ones no relativity.", "search": "The learned potential OrbMol-v2 searched each molecule's shapes, conformers and spins. It sought the path from random guesses with the bonds half made, and by drawing the free molecules together, and followed each saddle down on both sides. Isomers of one complex are taken to interconvert freely.", "structures": "The lowest few forms of each molecule and the lowest path's saddles were relaxed in ωB97X-D3(BJ), in def2-TZVP with def2-SVP on C and H. So were that path's intermediates, and the reactants' complex and the deepest one where the potential binds them by over 34 kJ/mol, in one whole spin. That functional also gave the harmonic vibrations (by finite differences), the dipoles, the Mayer bond orders and the Hirshfeld charges, whose free atoms are spherical, spin-restricted Hartree–Fock ones.", "energies": "Single points on those structures in def2-TZVPD, with no counterpoise correction. ωB97M-V is the main method, and each molecule has the spin that is lowest in it. Open shells are unrestricted, and so is a singlet saddle, pair's complex or molecule with a partly filled d shell, where ωB97X-D3(BJ) finds that lower. Those states were tested for stability only in that functional, from which the others start. The d⁰ molecules of Cr, Ru and Os were tested too, unless a doubt says otherwise, but are taken as open shells only where all four functionals prefer that by 8 kJ/mol or more, since exact exchange favours it. Other singlet molecules are restricted and untested. r²SCAN has no exact exchange, and usually puts barriers too low. Spin–orbit coupling is left out, but for the levels of free O, OH and halogen atoms, which are from separate first-order PBE0 runs in our DFT code.", "CCSD(T)": "On restricted Hartree–Fock orbitals with a frozen core, in def2-TZVPP, plus MP2's change on going to def2-QZVPP. It isn't extrapolated to a complete basis. Transition metals' outer s and p shells, and the d shells of Ga to Br and In to I, are correlated in these valence bases with no counterpoise correction, which overbinds their saddles and complexes (by up to 26 kJ/mol, or 39%, in a few tests in MP2).", "thermal_terms": "Ideal gases at 1 bar, of rigid rotors with unscaled harmonic vibrations, each in one conformer. The entropy of modes under about 100 cm⁻¹ is damped by Grimme's formula. All the methods share these terms.", "rates": "Transition-state theory from the free reactants over each saddle, with Eckart's tunnelling. That is in series with their meeting, as hard spheres 5 Å across, and with the products' parting, by detailed balance with such a meeting (or for a single product, with its falling apart at kT/h). They're forward rates, in the limit of high pressure, with any complex in a steady state. An error of 10 kJ/mol changes one eightfold at 300 °C. The shared entropies' error can be tenfold too, and isn't in the spread."}, "known_errors": ["Against measurements on small molecules, ωB97M-V missed three of our five marks. Its reaction enthalpies are off by 7 kJ/mol on average (8%) in 27 cases with no transition metal, which passed, and by 20 (24%) in 14 with one, which missed. Its 16 rates of abstraction are off threefold on average, which passed. Its 12 other rates are off twentyfold, and their changes between like cases by 106%, which missed. The worst are its only two of transition metals: Ti(NMe2)4 with NH3 is ten million times too slow, for no known reason, and Fe(CO)4 with H2, which changes spin, 20,000 times too fast. Its 20 activation energies are off by 7 kJ/mol (42%), which missed. In that order CCSD(T), which lacks that Ti case, is off by 6%, 16%, elevenfold, eightfold and 21%. Four more cases have no calculated rate. Nearly all the rates are of silanes and germanes, and none is of Mo, W, Ru, Rh or Ir, nor of an exchange between centres, a silylation, an addition to an oxo or a transfer of O.", "In 47 random cases with a rate, most of them small, a separate search from other random starts gave one over ten times higher in 1 (2%), by 300,000 times, and over ten times lower in 2.", "DFT refines only the potential's lowest saddle for a stage, unless that fails. "], "molecules": {"MoHF5": {"spin": "singlet", "reacting_bonds": ["Mo–F 1.83 Å, order 0.94"], "charges_e": ["Mo +1.06"], "dipole_D": 0.94, "symmetry_number": 1}, "BH3": {"spin": "singlet", "reacting_bonds": ["B–H 1.20 Å, order 0.98"], "charges_e": ["B +0.18"], "dipole_D": 0.0, "symmetry_number": 6}, "MoH2F4": {"spin": "singlet", "reacting_bonds": ["Mo–H 1.64 Å, order 0.93"], "charges_e": ["Mo +0.96"], "dipole_D": 1.36, "symmetry_number": 2}, "BH2F": {"spin": "singlet", "reacting_bonds": ["B–F 1.32 Å, order 1.21"], "charges_e": ["B +0.26"], "dipole_D": 0.79, "symmetry_number": 2}}, "reaction_enthalpy_at_298_K_kJ_mol": {"ωB97M-V": -103.3, "PW6B95-D3(BJ)": -99.9, "PBE0-D3(BJ)": -96.6, "r²SCAN-D4": -74.5, "CCSD(T)": -104.0, "range": "29.5 kJ/mol, 31% of their mean size", "signs": "agree"}, "of_which_zero_point_kJ_mol": 1.6, "reaction_entropy_at_298_K_J_mol_K": 18.3, "ωB97M-V_reaction_free_energy_at_1_bar_kJ_mol": {"100 °C": -110.2, "200 °C": -112.0, "300 °C": -113.7, "400 °C": -115.5}, "paths": [{"whole_spin": "singlet", "tries": 192, "path": "The lowest that one search found. A lower one may exist.", "another_search": "Those tries were in two searches, of which the other gave a path that DFT didn't confirm whole.", "stages": [{"no_barrier": "On the potential the free reactants can fall together into the products' complex with no barrier. ωB97X-D3(BJ) single points at 18 places on that approach, from +2 to -96 kJ/mol over those molecules in their lowest spins, show none over 4 kJ/mol, though one between two of them wouldn't show, and that functional and basis tend to bind more than ωB97M-V does."}], "lowest_complexes_found": [{"what": "an intermediate with both the old and the new bonds, off the path that was found", "enthalpy_over_the_free_reactants_at_298_K_kJ_mol": {"ωB97M-V": -70.4, "PW6B95-D3(BJ)": -79.9, "PBE0-D3(BJ)": -78.0, "r²SCAN-D4": -79.8, "range": "9.5 kJ/mol, 12% of their mean size", "signs": "agree"}, "entropy_at_298_K_J_mol_K": -148.9, "parting": ["Mo–F 2.14 Å, order 0.32", "B–H 1.37 Å, order 0.45"], "forming": ["Mo–H 1.84 Å, order 0.51", "B–F 1.47 Å, order 0.72"], "other_bonds_between_the_two": ["Mo–B 2.58 Å, order 0.23"], "charge_on_the_first_reactants_atoms_e": 0.09}]}], "rates": {"caution": "Some of these results are doubtful; see the notes after them.", "no_saddle": "The methods enter only by the reaction's free energy, so their agreement says nothing of the rate's error.", "°C": [100, 200, 300, 400], "log10_rate_constant_cm3_per_molecule_and_s": {"hard spheres": [-9.2, -9.2, -9.1, -9.1]}, "ωB97M-V_log10_chance_per_collision": [0.0, 0.0, 0.0, 0.0], "ωB97M-V_limited_at_300_°C_by": "the reactants' meeting, so this is only a ceiling, and the need to line up can make the real rate far lower", "notes_on_the_results": {"caution": ["The other search's path has a saddle, whose enthalpy in ωB97M-V is -9 kJ/mol over the free reactants, and gives a log10 rate constant of -12.0 at 300 °C. The path here may go through as narrow a pass, whose entropy its ceiling leaves out, so the real rate may be as low as that."]}}, "doubts": ["Some of these results are doubtful; see the notes after them."], "notes_on_the_results": {"doubts": ["In ωB97X-D3(BJ) MoH2F4 has a singlet form at least 43 kJ/mol lower, in which a new H–H bond has formed, so it may not last.", "The other search's path has a saddle, whose enthalpy in ωB97M-V is -9 kJ/mol over the free reactants, and gives a log10 rate constant of -12.0 at 300 °C. The path here may go through as narrow a pass, whose entropy its ceiling leaves out, so the real rate may be as low as that."]}, "run_times": ["search over shapes, conformers and spins, with the learned potential OrbMol-v2, 4 runs (4 to 7 atoms): 12 to 35 s each on 4 vCPUs (AMD EPYC).", "ωB97X-D3(BJ) relaxations and vibrations, and single points in four functionals, in PySCF, 3 runs (7 atoms): 213 to 799 s each on 8 vCPUs (AMD EPYC).", "ωB97X-D3(BJ) relaxations and vibrations, and single points in four functionals, in PySCF, 2 runs (4 atoms): 14 to 30 s each on 4 vCPUs (AMD EPYC).", "search for a reaction's path, with the learned potential OrbMol-v2, 2 runs (11 atoms): 344 to 470 s each on 16 vCPUs (AMD EPYC).", "ωB97X-D3(BJ) saddle search and vibrations, and single points in four functionals, in PySCF, 2 runs (11 atoms): 5,575 to 6,426 s each on 8 vCPUs (AMD EPYC).", "ωB97X-D3(BJ) relaxation of a complex, its vibrations, and single points in four functionals, in PySCF (11 atoms): 682 s on 8 vCPUs (AMD EPYC).", "CCSD(T) in a triple-zeta basis, and MP2 in that and a quadruple-zeta one, in PySCF (11 atoms): 1,129 s on 16 vCPUs (AMD EPYC).", "ωB97X-D3(BJ) single points along a path, in PySCF (11 atoms): 188 s on 8 vCPUs (AMD EPYC).", "CCSD(T) in a triple-zeta basis, and MP2 in that and a quadruple-zeta one, in PySCF, 2 runs (7 atoms): 337 to 765 s each on 8 vCPUs (AMD EPYC).", "CCSD(T) in a triple-zeta basis, and MP2 in that and a quadruple-zeta one, in PySCF, 2 runs (4 atoms): 5 to 11 s each on 4 vCPUs (AMD EPYC).", "search for forms with the ligands in other places, with the learned potential OrbMol-v2 (7 atoms): 39 s on 4 vCPUs (AMD EPYC)."]}